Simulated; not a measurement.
{"formula": "AcCmN2", "space_group": "R-3m", "property": "band gap", "method": {"name": "HSE06, without phonons or spin–orbit coupling", "program": "dft"}, "notes": ["HSE06 exaggerates a metal's splitting of the spins, and can make a half-metal of one that really has no such gap, or no moments.", "The calculation keeps the crystal's symmetry, so it could miss a gap that needs orbitals or charges to order, or atoms to pair.", "The remaining notes are on the crystal's structure and ground state.", "Nearly all the compounds of Cm from which the hull is built are copies of like elements' compounds, so a missing competing phase is likelier than usual.", "r²SCAN can choose the wrong magnetic order in a metal."], "caution": "Some of these results are doubtful; see the notes after them.", "structure": {"cell": {"a": 3.727, "c": 18.411}, "sites": [["Ac", "3a", 0, 0, 0], ["Cm", "3b", 0, 0, 0.5], ["N", "6c", 0, 0, 0.2436]], "relaxed_in": "r²SCAN", "starting_structure": "a guess, made by putting other elements into another crystal's structure, with its cell estimated from like compounds, by learned potentials and a fit to DFT's volumes"}, "values": {"band_gap_eV": 0.0, "gap_of_one_spin_eV": 1.26}, "ground_state": {"method": "r²SCAN", "program": "dft", "energy_above_hull_meV_per_atom": 67, "band_gap_eV": 0.0, "band_gap_with_spin_orbit_eV": 0.0, "magnetic_order": "ferromagnetic"}, "notes_on_the_results": {"notes": ["The valence and conduction bands overlap, by at least 0.07 eV.", "It is a half-metal in HSE06: the minority spin has a gap of 1.26 eV, with the Fermi level about 0.8 eV above the gap's lower edge.", "In r²SCAN it is a half-metal too.", "The remaining notes are on the crystal's structure and ground state.", "The ground state's bands, in r²SCAN, touch or overlap only slightly, and that functional can close a real gap."], "on_the_method": {"known_error": "In our tests HSE06 and r²SCAN disagreed on which magnets are half-metals, as on Co₂MnSi and Co₂FeSi, and we have no test of one spin's gap against measurement."}}, "run_times": {"this_property": ["HSE06 single point with band energies, 2 runs (4 atoms, 196 k-points, bands at 5 k-points, spin-polarised): 4.3 to 4.5 min each on 16 vCPUs (Intel Xeon).", "PBEsol+U single point, 3 runs (4 atoms, 32 k-points, spin-polarised): 4 to 5 s each on 4 vCPUs (Intel Xeon), summing to 13 s.", "PBEsol+U search for the lowest filling of the orbitals (4 atoms, 32 k-points, spin-polarised, light settings): 5 s on 4 vCPUs (Intel Xeon).", "Together these used 2.4 vCPU-hours."]}}